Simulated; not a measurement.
{"material": "I4/mcm CoSn₂(110) on P-4m2 InGaSb₂(001) [zincblende (100)]", "family": "metals on semiconductors and insulators", "design": {"substrate": "InGaSb2", "film": "CoSn2", "fit": 1}, "method": "One abrupt interface between two stoichiometric slabs in vacuum, at 0 K, with the film strained to the substrate. Indices are on the axes of each space group's standard setting. Each crystal was relaxed beforehand in r²SCAN+rVV10 in VASP. The learned potential PET-MAD ranked its faces and endings, and with D3 chose the arrangement, and but for magnetic metals and some other magnets set the film's thinning and inner displacements and each slab's far face, which DFT holds as they are. r²SCAN+rVV10 in our DFT code (PAW, 480 eV, dipole correction) relaxed up to 6 Å on each side of the interface, and the same atoms of each slab alone, for up to three pairs of endings. The values are those of the pair with the highest work of separation less the cost of its two cuts, which is the potential's less what the bare slabs gain in DFT. Band edges are those of the unstrained bulk crystals in HSE06, plus any spin–orbit shift from r²SCAN in VASP, lined up by the atoms' potentials in each slab's middle, and followed to the interface along any field there.", "check_against_measurements": {"summary": "The barriers were compared with published measurements on 249 pairs, whatever face was measured and with a pair's two barriers related by its measured gap, and were 0.45 eV off for electrons and 0.53 for holes (root mean square), with the largest misses on wide gaps. Their differences between two substrates under one metal beat predicting none, though for electrons only narrowly without the gaps of over 5 eV, but those between two metals on one substrate didn't: they were 0.44 eV off against 0.38, though 70% of those measured at 0.2 eV or more had the right sign. The works were compared with those of 62 pairs, mostly from liquid drops on ceramics or glass and then raised by 28% (the median by which the solid metals' calculated surface energies exceed their liquids' measured surface tensions), and were 0.76 J/m² too high on average, most of all on nitrides, SiC and diamond, and their differences were worse than predicting none (1.04 against 0.54 J/m²). The dipole is unchecked. Where two metals' barriers were calculated to differ by 0.65 eV or more, the measured difference was typically a third of that, so a ranking of metals is the calculation's, and may not hold in real contacts. The 25 electron barriers that were calculated at 0.6 eV or less, with 1.5 eV or more for holes, were 0.5 eV too low on average. About a fifth of the library was added after this comparison: most of its magnets, ordered alloys and semimetals, every crystal of over 24 atoms, and those with Pr, Nd or a noble gas. Eleven electron barriers with those metals, seven of them Cr's, were then 0.77 eV off, or 0.43 without Cr on BN, which was 2.2 eV too low. Three more were stopped unfinished.", "properties": {"electron barrier": {"bar": "missed, with an error in a change of substrate of 0.63 eV, against a bar of 0.40 and 1.31 for predicting no change", "least_change_taken_as_resolved": "0.65 eV"}, "hole barrier": {"bar": "missed, with an error in a change of substrate of 0.80 eV, against a bar of 0.40 and 1.71 for predicting no change", "least_change_taken_as_resolved": "0.8 eV"}}, "failed": {"a barrier's change between two metals on one substrate": "an error of 0.44 eV, against a bar of 0.40 and 0.38 for predicting no change", "work of separation": "an error in a change of 1.04 J/m², against a bar of 0.45 and 0.54 for predicting no change"}}, "warnings": ["Under this face, InGaSb₂'s ordered cell has planes with unlike shares of In and Ga, where a random alloy's are alike. So its bare levels and the values belong to this ordering and ending, and needn't be the alloy's.", "InGaSb₂ is a small ordered cell, which stands for a crystal whose mixed atoms are usually disordered. Its gap and band edges may differ from a random one's by a few tenths of an eV.", "Nothing tests how far the two crystals would react in time, or whether this interface could be grown. Other faces, endings or oxygen contents can give very different values."], "caution": "Some of these results are doubtful; see the notes after them.", "substrate": {"formula": "InGaSb2", "space_group": "P-4m2", "lattice_lengths_A": [4.445, 4.445, 6.388], "face": "(001)", "cells_in_the_ending": 2, "outer_planes_before_relaxing": "Ga, Sb₂ at 1.5 Å", "on_the_relaxed_bare_face": "each element's outermost atom lies at a depth of 0.0 Å for Sb, 0.0 Å for Ga and 1.8 Å for In", "hse06_gap_eV": 0.11, "r2scan_rvv10_gap_without_spin_orbit_coupling_eV": 0.06, "spin_orbit_coupling_included": true, "bare_ionisation_energy_eV": 4.37, "bare_electron_affinity_eV": 4.26}, "film": {"formula": "CoSn2", "space_group": "I4/mcm", "lattice_lengths_A": [6.29, 6.29, 5.416], "face": "(110)", "cells_in_the_ending": 1, "outer_planes_before_relaxing": "Sn, Co₂ at 0.7 Å, Sn at 1.5 Å, Sn₂ at 3.0 Å", "on_the_relaxed_bare_face": "each element's outermost atom lies at a depth of 0.0 Å for Sn and 1.0 Å for Co", "note": "The lattice lengths are the unstrained crystal's, and the bare levels the strained film's.", "bare_work_function_eV": 4.51}, "fit": "5 cells of CoSn₂(110) on 6 of InGaSb₂(001), with [1-10] along [010], in 118.5 Å² and 186 atoms; the film is strained by −0.1% and −1.5% in the plane and +0.7% along its normal", "values": {"electron_barrier_eV": 0.15, "hole_barrier_eV": -0.04, "work_of_separation_J_per_m2": 1.3, "shortest_distance_across_A": 2.44, "interface_dipole_eV": 0.11}, "standard_errors": {"electron_barrier_eV": 0.2, "hole_barrier_eV": 0.2, "interface_dipole_eV": 0.2}, "definitions": {"electron_barrier_eV": "The substrate's conduction edge less the Fermi level.", "hole_barrier_eV": "The Fermi level less the substrate's valence edge.", "work_of_separation_J_per_m2": "The energy to part the interface into two relaxed slabs, with the film still strained.", "shortest_distance_across_A": "The shortest distance between an atom of the substrate and one of the film.", "interface_dipole_eV": "How far joining raises the film's levels against the substrate's, from where a common vacuum level puts them.", "standard_errors": "Rough allowances for tied endings, a field in a slab, charge in r²SCAN's bands or a semimetal's gap on the k-mesh. They aren't statistical, and leave out the method's own error."}, "search": ["the learned potential PET-MAD, with D3's dispersion, relaxed 48 placings of 6 pairs of endings, and has a work of separation of 1.37 J/m² for this one", "InGaSb₂(001) is made neutral by a partly filled outer plane, and ends, before relaxing and in 2 cells of its face, in Ga, Sb₂ at 1.5 Å", "CoSn₂ ends, before relaxing and in one cell of its face, in Sn, Co₂ at 0.7 Å, Sn at 1.5 Å, Sn₂ at 3.0 Å", "InGaSb₂'s indices are on its ordered cell's axes, and its (001) is the (100) face of its parent zincblende"], "other_endings": ["in the same DFT with InGaSb₂ ending in In, Sb₂ at 1.7 Å, which ranks 0.20 J/m² behind: electron barrier 0.01 eV, hole barrier 0.10 eV, dipole +0.49 eV and work of separation 1.14 J/m², with a bare ionisation energy of 4.12 eV for InGaSb₂ and Co–Sb nearest across (its joined cell's furthest atom, of In, moved 1.68 Å; less sure, for charge in r²SCAN's own bands, a rearranged joined cell and a rearranged bare slab)", "in the same DFT with InGaSb₂ ending in In, Sb₂ at 1.7 Å and CoSn₂ ending in Sn, Sn at 1.5 Å, Co₂ at 2.2 Å, Sn at 3.0 Å (the cut goes through a plane of Sn₂, and leaves it partly filled, with Sn), which ranks 0.41 J/m² behind: electron barrier 0.04 eV, hole barrier 0.07 eV, dipole +0.38 eV and work of separation 0.85 J/m², with a bare ionisation energy of 4.12 eV for InGaSb₂, a bare work function of 4.42 eV for CoSn₂ and Co–In nearest across (its joined cell's furthest atom, of Sn, moved 2.15 Å; less sure, for charge in r²SCAN's own bands, a rearranged joined cell and a rearranged bare slab)"], "bonding": "shortest distance across 2.44 Å (Co–Ga, the film's atom first); contacts within 1.17 times their covalent radii and 0.7 Å of both atoms' shortest: Co–Ga 4.2 per nm² at 2.44–2.53 Å, Co–Sb 9.3 per nm² at 2.53–2.80 Å, Sn–Ga 3.4 per nm² at 2.82–2.94 Å, Sn–Sb 6.7 per nm² at 2.83–3.20 Å, Sn–In 2.5 per nm² at 3.16–3.27 Å", "structure": {"cell_A": [[0.0, 8.889, 0.0], [-13.334, -4.445, 0.0], [0.0, 0.0, 50.4]], "symbols": "Ga Sb Sb In In Sb Sb Ga Ga Sb Sb In In Sb Sb Ga Ga Sb Sb In In Sb Sb Ga Ga Sb Sb In In Sb Sb Ga Ga Sb Sb In In Sb Sb Ga Ga Sb Sb In In Sb Sb Ga Ga Sb Sb In In Sb Sb Ga Ga Sb Sb In In Sb Sb Ga Ga Sb Sb In In Sb Sb Ga Ga Sb Sb In In Sb Sb Ga Ga Sb Sb In In Sb Sb Ga Ga Sb Sb In In Sb Sb Ga Sn Sn Sn Co Co Sn Sn Sn Sn Co Co Sn Sn Sn Sn Co Co Sn Sn Sn Sn Co Co Sn Sn Sn Sn Co Co Sn Sn Sn Sn Co Co Sn Sn Sn Sn Co Co Sn Sn Sn Sn Co Co Sn Sn Sn Sn Co Co Sn Sn Sn Sn Co Co Sn Sn Sn Sn Co Co Sn Sn Sn Sn Co Co Sn Sn Sn Sn Co Co Sn Sn Sn Sn Co Co Sn Sn Sn Sn Co Co Sn", "substrate_atoms": 96, "positions_from_the_learned_potential_A": [[-11.11, -2.22, 7.16], [-6.67, 4.73, 7.17], [-11.11, 4.17, 7.17], [-8.89, 0.0, 8.95], [-8.89, 4.45, 8.95], [-8.89, -2.22, 10.69], [-8.88, 2.23, 10.69], [-11.11, -2.22, 12.15], [-11.11, 2.22, 12.15], [-6.67, 4.44, 13.64], [-11.11, 4.44, 13.64], [-8.89, -0.0, 15.35], [-8.89, 4.44, 15.35], [-8.89, -2.22, 17.06], [-8.89, 2.22, 17.06], [-11.11, -2.22, 18.54], [-11.11, 2.22, 18.54], [-6.67, 4.44, 20.03], [-11.11, 4.44, 20.03], [-8.89, -0.0, 21.74], [-8.89, 4.44, 21.74], [-8.89, -2.22, 23.44], [-8.89, 2.22, 23.44], [-11.11, -2.22, 24.93], [-11.11, 2.22, 24.93], [-6.7, 4.41, 26.43], [-11.19, 4.45, 26.43], [-8.91, 0.08, 28.16], [-8.98, 4.13, 28.16], [-7.99, -2.28, 29.53], [-6.71, 2.42, 29.88], [-9.43, 1.88, 30.08], [-2.22, 6.67, 7.16], [-11.11, 0.28, 7.17], [-2.22, 4.17, 7.17], [-13.33, -4.44, 8.95], [-0.0, 4.45, 8.95], [-0.0, 6.67, 10.69], [-13.33, -2.22, 10.69], [-2.22, 6.67, 12.15], [-2.22, 2.22, 12.15], [-11.11, 0.0, 13.64], [-2.22, 4.44, 13.64], [0.0, 0.0, 15.35], [0.0, 4.44, 15.35], [0.0, 6.67, 17.06], [0.0, 2.22, 17.06], [-2.22, 6.67, 18.54], [-2.22, 2.22, 18.54], [-11.11, 0.0, 20.03], [-2.22, 4.44, 20.03], [0.0, 0.0, 21.74], [0.0, 4.44, 21.74], [0.0, 6.67, 23.44], [0.0, 2.22, 23.44], [-2.22, 6.67, 24.93], [-2.22, 2.22, 24.93], [-11.06, -0.02, 26.37], [-2.18, 4.46, 26.41], [-0.11, 0.17, 28.25], [-13.24, 0.01, 28.16], [-12.13, 2.44, 29.76], [-11.86, -2.33, 29.88], [-1.27, 3.18, 30.22], [-6.67, 2.22, 7.16], [-2.22, 0.28, 7.17], [-6.66, -0.28, 7.17], [-4.44, 4.45, 8.95], [-4.44, 0.0, 8.95], [-4.45, 2.23, 10.69], [-4.44, 6.67, 10.69], [-6.67, 2.22, 12.15], [-6.67, 6.67, 12.15], [-2.22, -0.0, 13.64], [-6.67, 0.0, 13.64], [-4.44, 4.44, 15.35], [-4.44, 0.0, 15.35], [-4.44, 2.22, 17.06], [-4.44, 6.67, 17.06], [-6.67, 2.22, 18.54], [-6.67, 6.67, 18.54], [-2.22, -0.0, 20.03], [-6.67, 0.0, 20.03], [-4.44, 4.44, 21.74], [-4.44, 0.0, 21.74], [-4.44, 2.22, 23.44], [-4.44, 6.67, 23.44], [-6.67, 2.22, 24.93], [-6.67, 6.67, 24.93], [-2.23, -0.01, 26.4], [-6.65, 0.03, 26.43], [-4.42, 4.45, 28.15], [-4.4, -0.42, 28.12], [-3.73, 1.95, 29.73], [-1.8, 6.26, 29.97], [-5.26, 6.61, 29.78], [-4.02, 6.07, 43.24], [-4.02, 3.01, 43.24], [-4.02, 0.09, 41.82], [-2.69, 6.76, 40.91], [-5.36, 6.76, 40.92], [-4.03, 4.54, 40.28], [-4.03, 1.56, 38.76], [-4.03, 7.52, 38.76], [-4.02, 4.54, 37.29], [-5.36, 6.76, 36.54], [-2.69, 6.76, 36.54], [-4.03, 0.1, 35.75], [-4.04, 6.01, 34.38], [-4.03, 3.07, 34.32], [-3.98, 0.09, 32.73], [-2.68, 6.76, 32.27], [-5.35, 6.77, 32.24], [-4.08, 4.66, 31.37], [-1.36, 1.62, 43.24], [-1.36, 7.45, 43.24], [-1.36, 4.54, 41.82], [-0.03, 2.32, 40.91], [-2.69, 2.32, 40.92], [-1.36, 0.09, 40.28], [-1.36, 6.0, 38.76], [-1.36, 3.08, 38.76], [-1.36, 0.09, 37.29], [-2.69, 2.32, 36.54], [-0.02, 2.32, 36.54], [-1.36, 4.54, 35.81], [-1.36, 1.56, 34.3], [-1.34, 7.53, 34.32], [-1.36, 4.55, 32.87], [-0.02, 2.33, 32.12], [-2.68, 2.36, 32.11], [-1.33, 0.16, 31.14], [-12.02, 1.62, 43.24], [-12.02, -1.44, 43.24], [-12.02, 4.54, 41.82], [-10.69, 2.32, 40.91], [-0.03, 6.76, 40.92], [-12.03, 0.09, 40.28], [-12.03, -2.89, 38.76], [-12.03, 3.08, 38.76], [-12.02, 0.09, 37.29], [-0.02, 6.76, 36.54], [-10.69, 2.32, 36.54], [-12.03, 4.53, 35.77], [-12.03, 1.57, 34.35], [-12.03, -1.4, 34.37], [-12.09, 4.51, 32.78], [-10.71, 2.31, 32.13], [-0.05, 6.72, 32.02], [-11.95, 0.06, 31.53], [-9.36, -2.82, 43.24], [-9.36, 3.01, 43.24], [-9.36, 0.09, 41.82], [-8.03, -2.13, 40.91], [-10.69, -2.13, 40.92], [-9.36, 4.54, 40.28], [-9.36, 1.56, 38.76], [-9.36, -1.37, 38.76], [-9.36, 4.54, 37.29], [-10.69, -2.13, 36.54], [-8.02, -2.13, 36.54], [-9.35, 0.1, 35.75], [-9.36, -2.9, 34.34], [-9.36, 3.06, 34.32], [-9.28, 0.07, 32.75], [-8.07, -2.16, 32.13], [-10.74, -2.18, 32.25], [-9.43, 4.58, 31.29], [-6.69, 1.62, 43.24], [-6.69, -1.44, 43.24], [-6.69, 4.54, 41.82], [-5.36, 2.32, 40.91], [-8.03, 2.32, 40.92], [-6.69, 0.09, 40.28], [-6.69, 6.0, 38.76], [-6.69, 3.08, 38.76], [-6.69, 0.09, 37.29], [-8.02, 2.32, 36.54], [-5.36, 2.32, 36.54], [-6.69, 4.53, 35.75], [-6.67, 1.57, 34.27], [-6.71, -1.37, 34.34], [-6.73, 4.56, 32.74], [-5.27, 2.37, 32.03], [-8.04, 2.35, 32.12], [-6.63, -0.09, 31.26]], "relaxed_positions_A": [[-11.11, -2.22, 7.16], [-6.67, 4.73, 7.17], [-11.11, 4.17, 7.17], [-8.89, 0.0, 8.95], [-8.89, 4.45, 8.95], [-8.89, -2.22, 10.69], [-8.88, 2.23, 10.69], [-11.11, -2.22, 12.15], [-11.11, 2.22, 12.15], [-6.67, 4.44, 13.64], [-11.11, 4.44, 13.64], [-8.89, 0.0, 15.35], [-8.89, 4.44, 15.35], [-8.89, -2.22, 17.06], [-8.89, 2.22, 17.06], [-11.11, -2.22, 18.54], [-11.11, 2.22, 18.54], [-6.67, 4.44, 20.03], [-11.11, 4.44, 20.03], [-8.89, 0.0, 21.74], [-8.89, 4.44, 21.74], [-8.89, -2.22, 23.44], [-8.89, 2.22, 23.44], [-11.11, -2.22, 24.93], [-11.11, 2.22, 24.93], [-6.71, 4.41, 26.45], [-11.23, 4.46, 26.42], [-8.9, 0.15, 28.17], [-9.02, 4.16, 28.17], [-8.05, -2.25, 29.52], [-6.68, 2.4, 29.92], [-9.42, 2.0, 30.06], [-2.22, 6.67, 7.16], [-11.11, 0.28, 7.17], [-2.22, 4.17, 7.17], [-13.33, -4.44, 8.95], [0.0, 4.45, 8.95], [-0.0, 6.67, 10.69], [-13.33, -2.22, 10.69], [-2.22, 6.67, 12.15], [-2.22, 2.22, 12.15], [-11.11, 0.0, 13.64], [-2.22, 4.44, 13.64], [0.0, 0.0, 15.35], [0.0, 4.44, 15.35], [0.0, 6.67, 17.06], [0.0, 2.22, 17.06], [-2.22, 6.67, 18.54], [-2.22, 2.22, 18.54], [-11.11, 0.0, 20.03], [-2.22, 4.44, 20.03], [0.0, 0.0, 21.74], [0.0, 4.44, 21.74], [0.0, 6.67, 23.44], [0.0, 2.22, 23.44], [-2.22, 6.67, 24.93], [-2.22, 2.22, 24.93], [-11.04, -0.01, 26.36], [-2.18, 4.46, 26.43], [-0.15, 0.14, 28.26], [-13.19, -0.05, 28.15], [-12.14, 2.4, 29.77], [-11.92, -2.33, 29.9], [-1.3, 3.23, 30.28], [-6.67, 2.22, 7.16], [-2.22, 0.28, 7.17], [-6.66, -0.28, 7.17], [-4.44, 4.45, 8.95], [-4.44, 0.0, 8.95], [-4.45, 2.23, 10.69], [-4.44, 6.67, 10.69], [-6.67, 2.22, 12.15], [-6.67, 6.67, 12.15], [-2.22, 0.0, 13.64], [-6.67, 0.0, 13.64], [-4.44, 4.44, 15.35], [-4.44, 0.0, 15.35], [-4.44, 2.22, 17.06], [-4.44, 6.67, 17.06], [-6.67, 2.22, 18.54], [-6.67, 6.67, 18.54], [-2.22, 0.0, 20.03], [-6.67, 0.0, 20.03], [-4.44, 4.44, 21.74], [-4.44, 0.0, 21.74], [-4.44, 2.22, 23.44], [-4.44, 6.67, 23.44], [-6.67, 2.22, 24.93], [-6.67, 6.67, 24.93], [-2.27, -0.02, 26.41], [-6.66, 0.03, 26.43], [-4.41, 4.49, 28.18], [-4.43, -0.42, 28.16], [-3.72, 1.97, 29.76], [-1.76, 6.19, 30.03], [-5.37, 6.58, 29.78], [-4.02, 6.06, 43.29], [-4.02, 3.0, 43.29], [-4.02, 0.08, 41.87], [-2.69, 6.75, 40.97], [-5.36, 6.75, 40.97], [-4.02, 4.53, 40.33], [-4.02, 1.55, 38.81], [-4.02, 7.51, 38.81], [-4.02, 4.53, 37.34], [-5.36, 6.75, 36.59], [-2.69, 6.75, 36.59], [-4.02, 0.1, 35.79], [-4.04, 6.01, 34.42], [-4.04, 3.06, 34.37], [-3.98, 0.08, 32.75], [-2.67, 6.75, 32.33], [-5.34, 6.77, 32.27], [-4.08, 4.68, 31.42], [-1.35, 1.61, 43.29], [-1.35, 7.44, 43.29], [-1.35, 4.53, 41.87], [-0.02, 2.31, 40.97], [-2.69, 2.31, 40.97], [-1.36, 0.09, 40.33], [-1.36, 5.99, 38.81], [-1.36, 3.07, 38.81], [-1.35, 0.08, 37.34], [-2.69, 2.31, 36.59], [-0.02, 2.31, 36.59], [-1.35, 4.53, 35.85], [-1.36, 1.56, 34.34], [-1.33, 7.52, 34.36], [-1.38, 4.54, 32.91], [-0.01, 2.32, 32.14], [-2.69, 2.37, 32.18], [-1.39, 0.15, 31.16], [-12.02, 1.61, 43.29], [-12.02, -1.45, 43.29], [-12.02, 4.53, 41.87], [-10.69, 2.31, 40.97], [-0.02, 6.75, 40.97], [-12.02, 0.09, 40.33], [-12.02, -2.89, 38.81], [-12.02, 3.07, 38.81], [-12.02, 0.08, 37.34], [-0.02, 6.75, 36.59], [-10.69, 2.31, 36.59], [-12.02, 4.52, 35.8], [-12.02, 1.57, 34.39], [-12.02, -1.41, 34.4], [-12.1, 4.49, 32.77], [-10.71, 2.3, 32.16], [-0.04, 6.67, 32.04], [-11.94, 0.05, 31.58], [-9.35, -2.83, 43.29], [-9.35, 3.0, 43.29], [-9.36, 0.08, 41.87], [-8.02, -2.14, 40.97], [-10.69, -2.14, 40.97], [-9.36, 4.53, 40.33], [-9.36, 1.55, 38.81], [-9.36, -1.38, 38.81], [-9.35, 4.53, 37.34], [-10.69, -2.14, 36.59], [-8.02, -2.14, 36.59], [-9.35, 0.09, 35.77], [-9.35, -2.9, 34.38], [-9.35, 3.05, 34.36], [-9.26, 0.07, 32.74], [-8.07, -2.16, 32.16], [-10.73, -2.19, 32.27], [-9.41, 4.59, 31.36], [-6.69, 1.61, 43.29], [-6.69, -1.45, 43.29], [-6.69, 4.53, 41.87], [-5.36, 2.31, 40.97], [-8.02, 2.31, 40.97], [-6.69, 0.09, 40.33], [-6.69, 5.99, 38.81], [-6.69, 3.07, 38.81], [-6.69, 0.08, 37.34], [-8.02, 2.31, 36.59], [-5.36, 2.31, 36.59], [-6.69, 4.52, 35.79], [-6.67, 1.57, 34.31], [-6.7, -1.38, 34.37], [-6.72, 4.56, 32.77], [-5.26, 2.38, 32.06], [-8.03, 2.35, 32.15], [-6.6, -0.1, 31.26]], "largest_force_eV_per_A": 0.02}, "notes_on_the_results": {"known_limit": "Against measurements of liquid metals on crystals with a gap, this method's works of separation did worse than predicting no change. They are those of ideal, clean faces, and can be many times the measured ones, above all on diamond, SiC and nitrides. ", "warnings": ["InGaSb₂'s bare levels, and so the dipole, are those of its partly filled plane, and may be far from a real surface's. So may the line-up, where the crystals hardly bond.", "r²SCAN inverts InGaSb₂'s bands, at least with spin–orbit coupling, so its shifts are those of its p and s levels at Γ, which were told apart once beforehand. Its edges are less sure for that.", "The Fermi level has reached r²SCAN's own conduction band, whose carriers hold it back, so the barriers are less sure. The edges are read just behind the relaxed atoms.", "A negative barrier's size isn't reliable, since the edges were corrected after the charge had settled, and the k-mesh misses the band's extremum. It means that there is little or no barrier, and that the other is about the gap.", "The joined cell has rearranged, moving an atom of Sb in InGaSb₂ by 2.7 Å, and another search could end elsewhere.", "The crystals have begun to react or mix, and the values include that. These atoms have lost at least half of their shortest bonds to their own crystal, and are bonded to the other: 1 Ga of InGaSb₂ (from Sb to Co).", "Alone, the slab of InGaSb₂ has rearranged, moving an atom of Ga by 1.4 Å. Its bare levels are that slab's, and the work is measured against it."]}, "run_times": ["structure search with the learned potential PET-MAD and D3 (186 atoms): 450 s on 16 vCPUs (AMD EPYC).", "r²SCAN+rVV10 potentials and edges of a bulk crystal in our DFT code (4 atoms): 4 s on 16 vCPUs (AMD EPYC).", "HSE06 band edges of a bulk crystal in our DFT code (4 atoms): 6 s on 16 vCPUs (AMD EPYC).", "r²SCAN+rVV10 relaxation of a slab in our DFT code, 7 runs (90 to 186 atoms): 64 to 1,583 s each on 16 vCPUs (AMD EPYC, Intel Xeon).", "r²SCAN+rVV10 single point of a slab in our DFT code, 3 runs (186 atoms): 572 to 902 s each on 60 vCPUs (AMD EPYC, Intel Xeon).", "r²SCAN+rVV10 single point of a slab in our DFT code, 4 runs (90 to 96 atoms): 193 to 388 s each on 16 vCPUs (AMD EPYC, Intel Xeon)."]}